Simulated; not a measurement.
{"material": "P2₁ HfZrO₄(001) [ferroelectric hafnia (100)] on P-3m1 MgI₂(0001)", "family": "junctions of semiconductors and insulators", "design": {"substrate": "MgI2", "film": "HfZrO4 P2_1", "fit": 1}, "method": "One abrupt interface between two stoichiometric slabs in vacuum, at 0 K, with the film strained to the substrate. Indices are on the axes of each space group's standard setting. Each crystal was relaxed beforehand in r²SCAN+rVV10 in VASP. The learned potential PET-MAD ranked its faces and endings, and with D3 chose the arrangement, and but for magnetic metals and some other magnets set the film's thinning and inner displacements and each slab's far face, which DFT holds as they are. r²SCAN+rVV10 in our DFT code (PAW, 480 eV, dipole correction) relaxed up to 6 Å on each side of the interface, and the same atoms of each slab alone, for up to three pairs of endings. The values are those of the pair with the highest work of separation less the cost of its two cuts, which is the potential's less what the bare slabs gain in DFT. Band edges are those of the unstrained bulk crystals in HSE06, plus any spin–orbit shift from r²SCAN in VASP, lined up by the atoms' potentials in each slab's middle, and followed to the interface along any field there.", "check_against_measurements": {"summary": "The valence offsets were compared with published measurements on 103 pairs, whatever face was measured, and the conduction offsets on 40, many of them derived from measured gaps. They were 0.91 and 0.93 eV off (root mean square). Half of the valence offsets were within 0.38 eV, but 19 missed by over 1 eV, and the worst by 3.9 eV. Sorted afterwards, those with a face that is said to be made neutral by a partly filled plane, or with a warning of a field, did no better than predicting no change, and those with a gap of over 6 eV were about 1.2 eV off. The work and the dipole are unchecked. About a fifth of the library was added after this comparison: most of its magnets, ordered alloys and semimetals, every crystal of over 24 atoms, and those with Pr, Nd or a noble gas.", "properties": {"valence offset": {"bar": "missed, with a mean error in a change of 0.92 eV, against a bar of 0.35 and 1.76 for predicting no change", "least_change_taken_as_resolved": "0.95 eV"}, "conduction offset": {"bar": "missed, with a mean error in a change of 0.70 eV, against a bar of 0.35 and 1.42 for predicting no change", "least_change_taken_as_resolved": "0.95 eV"}}}, "warnings": ["Under this face, HfZrO₄'s ordered cell has planes with unlike shares of Hf and Zr, where a random alloy's are alike. So its bare levels and the values belong to this ordering and ending, and needn't be the alloy's.", "HfZrO₄ is a small ordered cell, which stands for a crystal whose mixed atoms are usually disordered. Its gap and band edges may differ from a random one's by a few tenths of an eV.", "Nothing tests how far the two crystals would react in time, or whether this interface could be grown. Other faces, endings or oxygen contents can give very different values."], "caution": "Some of these results are doubtful; see the notes after them.", "substrate": {"formula": "MgI2", "space_group": "P-3m1", "lattice_lengths_A": [4.155, 4.155, 6.869], "face": "(0001)", "cells_in_the_ending": 1, "outer_planes_before_relaxing": "I, Mg at 1.7 Å", "on_the_relaxed_bare_face": "each element's outermost atom lies at a depth of 0.0 Å for I and 1.7 Å for Mg", "hse06_gap_eV": 4.14, "r2scan_rvv10_gap_without_spin_orbit_coupling_eV": 4.08, "spin_orbit_coupling_included": true, "bare_ionisation_energy_eV": 6.64, "bare_electron_affinity_eV": 2.5}, "film": {"formula": "HfZrO4", "space_group": "P2_1", "lattice_lengths_A": [5.039, 5.06, 5.247], "face": "(001)", "cells_in_the_ending": 1, "outer_planes_before_relaxing": "O, O at 0.5 Å, Hf at 1.0 Å, Hf at 1.4 Å (the cut goes through a plane of O₂, and leaves it partly filled, with O)", "on_the_relaxed_bare_face": "each element's outermost atom lies at a depth of 0.0 Å for O, 1.0 Å for Hf and 3.6 Å for Zr", "note": "The lattice lengths are the unstrained crystal's, and the bare levels the strained film's.", "hse06_gap_eV": 5.72, "r2scan_rvv10_gap_without_spin_orbit_coupling_eV": 4.6, "spin_orbit_coupling_included": true, "bare_ionisation_energy_eV": 8.88, "bare_electron_affinity_eV": 3.16}, "fit": "3 cells of HfZrO₄(001) on 5 of MgI₂(0001), with [110] along [1-100], in 74.8 Å² and 189 atoms; the film is strained by +0.8% and −3.0% in the plane and +1.1% along its normal", "values": {"valence_offset_eV": -2.08, "conduction_offset_eV": -0.5, "work_of_separation_J_per_m2": 0.26, "shortest_distance_across_A": 3.37, "interface_dipole_eV": 0.16, "alignment": "staggered (type II), with the lower conduction edge in HfZrO₄ and the higher valence edge in MgI₂"}, "standard_errors": {}, "definitions": {"valence_offset_eV": "The film's valence edge less the substrate's.", "conduction_offset_eV": "The film's conduction edge less the substrate's.", "work_of_separation_J_per_m2": "The energy to part the interface into two relaxed slabs, with the film still strained.", "shortest_distance_across_A": "The shortest distance between an atom of the substrate and one of the film.", "interface_dipole_eV": "How far joining raises the film's levels against the substrate's, from where a common vacuum level puts them."}, "search": ["the learned potential PET-MAD, with D3's dispersion, relaxed 32 placings of 2 pairs of endings, and has a work of separation of 0.25 J/m² for this one", "MgI₂ ends, before relaxing and in one cell of its face, in I, Mg at 1.7 Å", "HfZrO₄ ends, before relaxing and in one cell of its face, in O, O at 0.5 Å, Hf at 1.0 Å, Hf at 1.4 Å (the cut goes through a plane of O₂, and leaves it partly filled, with O)", "HfZrO₄'s indices are on its ordered cell's axes, and its (001) is the (100) face of its parent ferroelectric hafnia", "HfZrO₄ is chiral, and the search may have laid it in either hand"], "other_endings": ["in the same DFT with HfZrO₄ ending in O, O at 0.5 Å, Zr at 1.1 Å, Zr at 1.4 Å (the cut goes through a plane of O₂, and leaves it partly filled, with O), which ranks 0.61 J/m² behind: valence offset −1.33 eV, conduction offset +0.25 eV, dipole +0.10 eV and work of separation 0.06 J/m², with a bare ionisation energy of 8.07 eV for HfZrO₄ and O–I nearest across (its joined cell's furthest atom, of O, moved 0.57 Å; less sure, for a rearranged bare slab)"], "bonding": "shortest distance across 3.37 Å (O–I, the film's atom first); contacts within 1.17 times their covalent radii and 0.7 Å of both atoms' shortest: none", "structure": {"cell_A": [[0.0, 7.197, 0.0], [-10.388, -3.599, 0.0], [0.0, 0.0, 53.76]], "symbols": "I Mg I I Mg I I Mg I I Mg I I Mg I I Mg I I Mg I I Mg I I Mg I I Mg I I Mg I I Mg I I Mg I I Mg I I Mg I O O Zr Zr O O O O Hf Hf O O O O Zr Zr O O O O Hf Hf O O O O Zr Zr O O O O Hf Hf O O O O Zr Zr O O O O Hf Hf O O O O Zr Zr O O O O Hf Hf O O O O Zr Zr O O O O Hf Hf O O O O Zr Zr O O O O Hf Hf O O O O Zr Zr O O O O Hf Hf O O O O Zr Zr O O O O Hf Hf O O O O Zr Zr O O O O Hf Hf O O O O Zr Zr O O O O Hf Hf O O O O Zr Zr O O O O Hf Hf O O", "substrate_atoms": 45, "positions_from_the_learned_potential_A": [[-6.24, 1.2, 6.65], [-8.32, -0.01, 8.3], [-8.32, 2.39, 9.96], [-6.23, 1.2, 13.48], [-8.31, 0.0, 15.15], [-8.31, 2.4, 16.81], [-6.26, 1.26, 20.33], [-8.34, 0.06, 22.04], [-8.34, 2.47, 23.63], [-2.08, 1.2, 6.65], [-4.16, -0.01, 8.3], [-4.16, 2.39, 9.96], [-2.08, 1.2, 13.48], [-4.16, 0.0, 15.15], [-4.16, 2.4, 16.81], [-2.09, 1.25, 20.31], [-4.19, 0.05, 21.99], [-4.17, 2.44, 23.62], [-4.16, 4.79, 6.65], [-6.24, 3.59, 8.3], [-6.24, -1.2, 9.96], [-4.16, 4.8, 13.48], [-6.23, 3.6, 15.15], [-6.23, -1.2, 16.81], [-4.21, 4.85, 20.31], [-6.27, 3.66, 22.01], [-6.27, -1.13, 23.68], [-8.31, -2.4, 6.65], [-0.0, 7.19, 8.3], [-0.0, 2.39, 9.96], [-8.31, -2.4, 13.48], [0.0, 0.0, 15.15], [-0.0, 2.4, 16.81], [-8.35, -2.33, 20.33], [-0.03, 0.06, 22.01], [-0.03, 2.44, 23.68], [-0.0, 4.79, 6.65], [-2.08, 3.59, 8.3], [-2.08, 5.99, 9.96], [-0.0, 4.8, 13.48], [-2.08, 3.6, 15.15], [-2.08, 6.0, 16.81], [-0.03, 4.84, 20.34], [-2.12, 3.65, 21.99], [-2.14, 6.03, 23.61], [-6.67, 2.44, 47.11], [-6.62, -0.99, 46.98], [-8.43, -1.09, 46.11], [-4.9, -1.11, 45.99], [-8.04, 4.35, 45.28], [-8.38, 0.64, 45.01], [-10.07, -1.2, 44.48], [-6.33, -0.99, 44.18], [-6.67, 4.23, 43.56], [-6.75, 0.76, 43.24], [-8.31, -2.32, 42.64], [-5.13, 4.42, 42.23], [-6.86, 2.62, 41.93], [-6.57, -0.42, 41.44], [-8.51, -1.07, 40.89], [-4.94, -1.21, 40.55], [-7.81, 4.42, 40.03], [-8.32, 0.53, 39.49], [-10.05, -1.27, 39.29], [-6.1, -0.98, 38.76], [-6.66, 4.19, 38.25], [-6.77, 0.74, 37.91], [-8.3, -2.26, 37.37], [-5.14, 4.42, 36.85], [-6.87, 2.62, 36.68], [-6.57, -0.42, 36.13], [-8.51, -1.07, 35.59], [-4.94, -1.21, 35.25], [-7.81, 4.42, 34.73], [-8.32, 0.53, 34.18], [-10.05, -1.27, 33.99], [-6.1, -0.98, 33.46], [-6.66, 4.19, 32.95], [-6.77, 0.74, 32.61], [-8.3, -2.26, 32.07], [-5.13, 4.42, 31.58], [-6.85, 2.61, 31.29], [-6.59, -0.49, 30.85], [-8.49, -1.07, 30.25], [-4.95, -1.19, 29.96], [-8.0, 4.38, 29.34], [-8.38, 0.59, 29.0], [-10.12, -1.21, 28.47], [-6.36, -1.05, 28.21], [-6.67, 4.27, 27.54], [-6.76, 0.68, 27.37], [-8.39, -2.81, 26.55], [-5.0, 4.22, 26.39], [-3.2, 6.04, 47.11], [-3.15, 2.61, 46.98], [-4.97, 2.51, 46.11], [-1.43, 2.49, 45.99], [-4.58, 0.75, 45.28], [-4.92, 4.24, 45.01], [-6.61, 2.4, 44.48], [-2.86, 2.61, 44.18], [-3.21, 0.63, 43.56], [-3.29, 4.36, 43.24], [-4.85, 1.27, 42.64], [-1.66, 0.83, 42.23], [-3.39, -0.98, 41.93], [-3.11, 3.18, 41.44], [-5.05, 2.53, 40.89], [-1.48, 2.39, 40.55], [-4.35, 0.82, 40.03], [-4.86, 4.13, 39.49], [-6.59, 2.33, 39.29], [-2.64, 2.62, 38.76], [-3.2, 0.59, 38.25], [-3.31, 4.34, 37.91], [-4.84, 1.34, 37.37], [-1.68, 0.82, 36.85], [-3.41, -0.98, 36.68], [-3.11, 3.18, 36.13], [-5.05, 2.53, 35.59], [-1.48, 2.39, 35.25], [-4.35, 0.82, 34.73], [-4.86, 4.13, 34.18], [-6.59, 2.33, 33.99], [-2.64, 2.62, 33.46], [-3.2, 0.59, 32.95], [-3.31, 4.34, 32.61], [-4.84, 1.34, 32.07], [-1.67, 0.82, 31.58], [-3.39, -0.99, 31.3], [-3.13, 3.11, 30.86], [-5.02, 2.53, 30.25], [-1.49, 2.41, 29.96], [-4.54, 0.78, 29.34], [-4.92, 4.18, 29.0], [-6.66, 2.39, 28.45], [-2.91, 2.55, 28.21], [-3.21, 0.67, 27.55], [-3.3, 4.28, 27.37], [-4.93, 0.77, 26.55], [-1.55, 0.63, 26.39], [-10.13, -1.16, 47.11], [-10.08, 2.61, 46.98], [-1.51, 6.11, 46.11], [-8.36, 2.49, 45.99], [-1.12, 4.35, 45.28], [-1.45, 0.64, 45.01], [-3.14, 6.0, 44.48], [-9.79, 2.61, 44.18], [-10.13, 0.63, 43.56], [-10.22, -2.84, 43.24], [-1.39, 4.87, 42.64], [-8.59, 0.83, 42.23], [-10.32, -0.98, 41.93], [-10.03, 3.18, 41.44], [-1.58, 6.13, 40.89], [-8.4, 2.39, 40.55], [-0.89, 4.42, 40.03], [-1.39, 0.53, 39.49], [-3.13, 5.93, 39.29], [-9.57, 2.62, 38.76], [-10.12, 0.59, 38.25], [-10.24, -2.86, 37.91], [-1.37, 4.94, 37.37], [-8.6, 0.82, 36.85], [-10.33, -0.98, 36.68], [-10.03, 3.18, 36.13], [-1.58, 6.13, 35.59], [-8.4, 2.39, 35.25], [-0.89, 4.42, 34.73], [-1.39, 0.53, 34.18], [-3.13, 5.93, 33.99], [-9.57, 2.62, 33.46], [-10.13, 0.59, 32.95], [-10.24, -2.86, 32.61], [-1.38, 4.94, 32.07], [-8.59, 0.82, 31.58], [-10.32, -0.99, 31.3], [-10.05, 3.11, 30.85], [-1.56, 6.13, 30.25], [-8.41, 2.41, 29.95], [-1.08, 4.39, 29.34], [-1.45, 0.58, 29.0], [-3.2, 5.99, 28.46], [-9.82, 2.55, 28.19], [-10.13, 0.67, 27.54], [-10.22, -2.9, 27.36], [-1.46, 4.36, 26.55], [-8.47, 0.59, 26.39]], "relaxed_positions_A": [[-6.24, 1.2, 6.65], [-8.32, -0.01, 8.3], [-8.32, 2.39, 9.96], [-6.23, 1.2, 13.48], [-8.31, 0.0, 15.15], [-8.31, 2.4, 16.81], [-6.26, 1.26, 20.32], [-8.33, 0.06, 22.01], [-8.33, 2.48, 23.63], [-2.08, 1.2, 6.65], [-4.16, -0.01, 8.3], [-4.16, 2.39, 9.96], [-2.08, 1.2, 13.48], [-4.16, 0.0, 15.15], [-4.16, 2.4, 16.81], [-2.09, 1.25, 20.3], [-4.18, 0.05, 21.97], [-4.15, 2.44, 23.62], [-4.16, 4.79, 6.65], [-6.24, 3.59, 8.3], [-6.24, -1.2, 9.96], [-4.16, 4.8, 13.48], [-6.23, 3.6, 15.15], [-6.23, -1.2, 16.81], [-4.2, 4.85, 20.3], [-6.26, 3.67, 21.98], [-6.27, -1.13, 23.67], [-8.31, -2.4, 6.65], [-0.0, 7.19, 8.3], [-0.0, 2.39, 9.96], [-8.31, -2.4, 13.48], [0.0, 0.0, 15.15], [0.0, 2.4, 16.81], [-8.34, -2.33, 20.32], [-0.03, 0.07, 21.98], [-0.02, 2.46, 23.68], [-0.0, 4.79, 6.65], [-2.08, 3.59, 8.3], [-2.08, 5.99, 9.96], [0.0, 4.8, 13.48], [-2.08, 3.6, 15.15], [-2.08, 6.0, 16.81], [-0.02, 4.85, 20.33], [-2.11, 3.65, 21.97], [-2.14, 6.03, 23.61], [-6.67, 2.43, 47.12], [-6.62, -1.01, 46.99], [-8.44, -1.1, 46.12], [-4.9, -1.12, 46.0], [-8.05, 4.34, 45.29], [-8.38, 0.62, 45.02], [-10.07, -1.22, 44.49], [-6.33, -1.0, 44.19], [-6.67, 4.22, 43.57], [-6.76, 0.74, 43.25], [-8.32, -2.34, 42.65], [-5.13, 4.41, 42.24], [-6.86, 2.61, 41.94], [-6.57, -0.44, 41.45], [-8.51, -1.08, 40.9], [-4.94, -1.22, 40.56], [-7.81, 4.41, 40.04], [-8.32, 0.52, 39.5], [-10.05, -1.29, 39.3], [-6.11, -0.99, 38.77], [-6.66, 4.17, 38.26], [-6.78, 0.72, 37.92], [-8.3, -2.27, 37.38], [-5.14, 4.4, 36.86], [-6.87, 2.6, 36.69], [-6.57, -0.43, 36.14], [-8.51, -1.08, 35.6], [-4.94, -1.22, 35.26], [-7.82, 4.41, 34.74], [-8.32, 0.52, 34.19], [-10.06, -1.28, 34.0], [-6.11, -0.99, 33.47], [-6.67, 4.17, 32.96], [-6.78, 0.72, 32.62], [-8.3, -2.27, 32.08], [-5.14, 4.41, 31.6], [-6.85, 2.59, 31.3], [-6.59, -0.49, 30.87], [-8.49, -1.08, 30.26], [-4.96, -1.2, 29.96], [-7.99, 4.38, 29.36], [-8.38, 0.58, 29.02], [-10.12, -1.22, 28.48], [-6.37, -1.06, 28.24], [-6.67, 4.27, 27.55], [-6.77, 0.67, 27.38], [-8.39, -2.81, 26.59], [-5.0, 4.22, 26.41], [-3.21, 6.03, 47.12], [-3.16, 2.59, 46.99], [-4.97, 2.5, 46.12], [-1.44, 2.47, 46.0], [-4.58, 0.74, 45.29], [-4.92, 4.22, 45.02], [-6.61, 2.38, 44.49], [-2.87, 2.6, 44.19], [-3.21, 0.62, 43.57], [-3.29, 4.34, 43.25], [-4.85, 1.26, 42.65], [-1.66, 0.81, 42.24], [-3.4, -0.99, 41.94], [-3.11, 3.16, 41.45], [-5.05, 2.51, 40.9], [-1.48, 2.37, 40.56], [-4.35, 0.81, 40.04], [-4.86, 4.11, 39.5], [-6.59, 2.31, 39.3], [-2.64, 2.6, 38.77], [-3.2, 0.57, 38.26], [-3.31, 4.32, 37.92], [-4.84, 1.33, 37.38], [-1.68, 0.8, 36.86], [-3.41, -1.0, 36.69], [-3.11, 3.16, 36.14], [-5.05, 2.52, 35.6], [-1.48, 2.37, 35.26], [-4.35, 0.81, 34.74], [-4.86, 4.12, 34.19], [-6.59, 2.31, 34.0], [-2.64, 2.6, 33.47], [-3.2, 0.57, 32.96], [-3.31, 4.32, 32.62], [-4.84, 1.33, 32.08], [-1.67, 0.81, 31.6], [-3.39, -1.0, 31.31], [-3.13, 3.11, 30.87], [-5.02, 2.52, 30.26], [-1.49, 2.4, 29.96], [-4.53, 0.78, 29.36], [-4.91, 4.18, 29.02], [-6.66, 2.38, 28.46], [-2.92, 2.54, 28.23], [-3.2, 0.67, 27.55], [-3.3, 4.27, 27.38], [-4.93, 0.77, 26.59], [-1.54, 0.63, 26.41], [-10.13, -1.17, 47.12], [-10.08, 2.59, 46.99], [-1.51, 6.1, 46.12], [-8.36, 2.47, 46.0], [-1.12, 4.34, 45.29], [-1.46, 0.62, 45.02], [-3.15, 5.98, 44.49], [-9.79, 2.6, 44.19], [-10.14, 0.62, 43.57], [-10.22, -2.86, 43.25], [-1.39, 4.86, 42.65], [-8.59, 0.81, 42.24], [-10.32, -0.99, 41.94], [-10.03, 3.16, 41.45], [-1.59, 6.11, 40.9], [-8.41, 2.37, 40.56], [-0.89, 4.41, 40.04], [-1.4, 0.52, 39.5], [-3.13, 5.91, 39.3], [-9.57, 2.6, 38.77], [-10.13, 0.57, 38.26], [-10.24, -2.88, 37.92], [-1.38, 4.93, 37.38], [-8.61, 0.8, 36.86], [-10.34, -1.0, 36.69], [-10.03, 3.16, 36.14], [-1.59, 6.11, 35.6], [-8.41, 2.37, 35.26], [-0.89, 4.41, 34.74], [-1.4, 0.52, 34.19], [-3.13, 5.91, 34.0], [-9.57, 2.6, 33.47], [-10.13, 0.57, 32.96], [-10.24, -2.88, 32.62], [-1.38, 4.93, 32.08], [-8.6, 0.81, 31.6], [-10.32, -1.0, 31.31], [-10.06, 3.11, 30.87], [-1.56, 6.12, 30.26], [-8.42, 2.4, 29.96], [-1.06, 4.38, 29.36], [-1.45, 0.58, 29.02], [-3.19, 5.98, 28.47], [-9.83, 2.54, 28.21], [-10.13, 0.66, 27.55], [-10.22, -2.91, 27.38], [-1.46, 4.36, 26.59], [-8.47, 0.59, 26.41]], "largest_force_eV_per_A": 0.047}, "notes_on_the_results": {"warnings": ["HfZrO₄'s bare levels, and so the dipole, are those of its partly filled plane, and may be far from a real surface's. So may the line-up, where the crystals hardly bond."]}, "run_times": ["structure search with the learned potential PET-MAD and D3 (189 atoms): 539 s on 16 vCPUs (AMD EPYC).", "r²SCAN+rVV10 potentials and edges of a bulk crystal in our DFT code, 2 runs (3 to 12 atoms): 5 to 9 s each on 16 vCPUs (AMD EPYC).", "HSE06 band edges of a bulk crystal in our DFT code, 2 runs (3 to 12 atoms): 6 to 15 s each on 16 vCPUs (AMD EPYC, Intel Xeon).", "r²SCAN+rVV10 relaxation of a slab in our DFT code, 5 runs (45 to 189 atoms): 53 to 1,268 s each on 16 vCPUs (AMD EPYC, Intel Xeon).", "r²SCAN+rVV10 single point of a slab in our DFT code, 5 runs (45 to 189 atoms): 30 to 342 s each on 16 vCPUs (AMD EPYC, Intel Xeon)."]}